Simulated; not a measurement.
{"subject": "How a conductor's surface scatters electrons", "conductor": "MoSi2 (C11b)", "axes_of_its_indices_A_and_degrees": [3.202, 3.202, 7.818, 90.0, 90.0, 90.0], "face": "MoSi2(110)", "its_state": "about 8 O atoms on each nm², laid at random and annealed", "cell's_area_A2": 141.6, "method": "Reflections of Bloch states by plane-wave PAW DFT, on structures relaxed in r²SCAN.", "no_result": {"r²SCAN": "The cell is too narrow for this Fermi surface, as uniform scattering among the states that it can join would lose only 0.42 of the drift.", "PBEsol": "The cell is too narrow for this Fermi surface, as uniform scattering among the states that it can join would lose only 0.47 of the drift.", "LAK": "The cell is too narrow for this Fermi surface, as uniform scattering among the states that it can join would lose only 0.39 of the drift."}, "our_tests": "Wider cells didn't settle this. In r²SCAN, in six cells of MoSi2(110) with 1.5 to 3.1 times the usual area, uniform scattering would still lose only 0.46 to 0.76 of the drift. One adsorbed O's cross-section scattered between 23 and 51 Å² in them, each with a mesh's error of 16 to 31%, against 9 Å² in the usual cell.", "run_times": ["r²SCAN relaxation of a face in the DFT code (120 atoms): 10 s on one H200.", "r²SCAN Fermi surface of the perfect crystal (3 atoms): 7 s on 16 vCPUs (AMD EPYC).", "PBEsol Fermi surface of the perfect crystal (3 atoms): 6 s on 16 vCPUs (AMD EPYC).", "anneals by molecular dynamics, and relaxations with a learned potential, and not DFT (131 atoms): 156 s on one shared H100.", "r²SCAN relaxation of a face in the DFT code, 2 runs (131 atoms): 88 to 98 s each on 32 vCPUs (AMD EPYC).", "r²SCAN reflections at a slab's faces in the DFT code, 2 runs (264 to 286 atoms): 516 to 586 s each on one H200.", "PBEsol reflections at a slab's faces in the DFT code, 2 runs (264 to 286 atoms): 513 to 580 s each on one H200.", "LAK Fermi surface of the perfect crystal (3 atoms): 10 s on 16 vCPUs (AMD EPYC).", "LAK reflections at a slab's faces in the DFT code, 2 runs (264 to 286 atoms): 537 to 579 s each on one H200."]}